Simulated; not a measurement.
{"property": "cleavage", "host": "HfO2", "host_structure": "tetragonal", "plane": "(0 0 1)", "series": ["The cleavage of tetragonal HfO2", "The cleavage of tetragonal crystals on (0 0 1)"], "definition": "The work of separation is the energy to part the crystal at a cut, per unit area, and so is the sum of the two new faces' energies. The rigid one moves the two sides apart with no atom relaxed, and the traction is its slope with the opening. The cut is the one with the lowest relaxed work that was found in the plane's own cell, and the lowest work also counts any wider cell that was searched. Griffith's toughness is the stress intensity at which a sharp mode-I crack on this plane releases the lowest work, by anisotropic elasticity in plane strain. It is given as a range over the directions of the crack's front. It leaves out lattice trapping and plastic flow, so a ductile metal's real toughness is far higher. The z axis is the plane's normal, so a slab's upper face is (0 0 1).", "method": "r²SCAN in VASP 6.6.1 (a patched build), on 18 atoms that are 15.5 Å thick, in a cell of 3.57 × 3.57 Å, with about 12.5 Å of vacuum once they're apart. The learned potential PET-MAD ranked 3 cuts of the plane's own cell, and searched the lowest for other forms, in 38 relaxations from shakes and bursts of heat. It searched 3 doubled cells and the 2×2 one likewise, for reconstructions and stepped cuts, in 4377 more. r²SCAN then relaxed the starts that are listed, and every value and structure here is DFT's. No atom was added or removed, and a reconstruction of a longer period would be missed. Forms in which N or O pairs as in a molecule were left out, where there was any other. Proposed forms in which a layer peels off were left out, since in a metastable crystal they begin another phase. So were clean faces on which the search's heat or hard shakes had put an atom on another element's site, or sunk one metal below another, which takes diffusion. The slab's middle, with 4 of its atoms, was held as in the crystal. The rest was relaxed on 16 k-points, and the energy is on 49 k-points, with Gaussian smearing of 0.07 eV and, where its faces differ, a dipole correction. A relaxation had that only if the slab has a gap and its two vacuum levels differ by over 1 eV. The closed cell has the same points in the plane, and its cut was opened by lengthening its third vector. All values are from plane waves to 600 eV and the PAW datasets Hf_sv_GW and O_GW_new. Stresses were corrected for the basis's Pulay stress. Moments, parallel on each face, were tried on the atoms that lose bonds, in the rigid cut and in any low slab with a gap under 0.6 eV. A magnetic state is given if it's over 4 meV lower, so where moments are just setting in, a traction can be too high by a few per cent of the peak. PBEsol and r²SCAN+rVV10 repeated the key energies, and the traction at r²SCAN's peak, as single points on its structures, strained to their own lattices, but for r²SCAN+rVV10, which is on r²SCAN's. HSE06 repeated the relaxed work on the unstrained structures and 18 k-points, with r²SCAN's change to the finer mesh added. The other functionals had the starting moments of r²SCAN's magnetic states, and tried no others. Bader's charges are from critic2. Neighbours are listed out to 2.52 Å, or to 1.22 times the nearest one's distance if that is more, and gaps are those on the k-mesh. There is no spin–orbit coupling, zero-point motion or temperature.", "known_errors": "On the cases calculated so far, the main method missed its check against published measurements, most of them taken from abstracts or at second hand: Griffith's toughness was off by 31% (0.18 MPa√m) at the median of 37 measured planes of brittle crystals, and too low in 25, and the order was right in 92% of the pairs whose measurements differ by over 30%. The plane of lowest toughness was one that is seen to cleave most readily in 36 of 47 crystals. In a sample of planes, a finer k-mesh or a thicker slab moved the work by under 1%, but by 3% where a face reconstructs deeply. Single points in a second code, our DFT code, on the same structures gave most works within 2%, and all within about 4%. With dispersion a slab still attracts its images: twice the vacuum raised such functionals' works by up to 0.013 J/m², which is 3% of a layered crystal's. A harder search of the wider cells was then added wherever a wider form competes, except in metallic elements, but such a plane may have a still lower one. The traction is that of the cut of the lowest rigid work, and on the learned potential another cut's peak is over 10% lower in 4% of planes.", "rigid_work_of_separation_J_per_m2": {"r2SCAN": 3.36, "PBEsol": 3.15, "r2SCAN+rVV10": 3.89}, "relaxed_work_of_separation_J_per_m2": {"r2SCAN": 2.96, "PBEsol": 2.87, "r2SCAN+rVV10": 3.55, "HSE06": 2.61}, "relaxed_work_of_separation_in_a_wider_cell_J_per_m2": {"r2SCAN": 2.87, "PBEsol": 2.77, "r2SCAN+rVV10": 3.43, "HSE06": 2.54}, "agreement_on_the_lowest_work": "The methods span 0.89 J/m², or 31% of their mean size.", "peak_traction_GPa": {"r2SCAN": 27.0, "PBEsol": 26.2, "r2SCAN+rVV10": 28.8}, "agreement_on_the_traction": "The methods span 2.6 GPa, or 10% of their mean size.", "opening_at_the_peak_r2SCAN_ang": 0.45, "Griffith_toughness_r2SCAN_MPa_sqrt_m": [0.68, 0.68], "stiffness_along_the_normal_r2SCAN_GPa": 328, "cut": {"bonds_broken_in_the_cell": "4 Hf–O of 2.37 Å", "outermost_atoms": "1 O on both faces", "gap_between_its_atomic_planes_ang": 0.53, "bonds_broken_per_nm2": 31.3, "rigid_work_per_broken_bond_r2SCAN_eV": 0.67}, "perfect_crystal_r2SCAN": {"space_group": "P4_2/nmc (137)", "conventional_cell_to_which_the_indices_refer": {"a_ang": 3.572, "c_ang": 5.181}, "gap_eV": 5.23, "atoms": [{"element": "O", "neighbours_ang": "2 Hf at 2.062, 2 Hf at 2.372", "bader_charge_e": -1.34}, {"element": "Hf", "neighbours_ang": "4 O at 2.062, 4 O at 2.372", "bader_charge_e": 2.68}]}, "rigid_opening_r2SCAN": {"columns": ["opening_ang", "energy_J_per_m2", "traction_GPa", "gap_eV"], "rows": ["0 | 0.0 | 0.02 | 5.25", "0.15 | 0.138 | 16.8 | 4.92", "0.3 | 0.458 | 24.8 | 4.66", "0.45 | 0.852 | 27.0 | 4.5", "0.6 | 1.252 | 26.0 | 4.42", "0.8 | 1.734 | 22.1 | 4.4", "1.05 | 2.213 | 16.4 | 4.44", "1.4 | 2.667 | 10.1 | 4.47", "1.9 | 3.025 | 4.96 | 4.38", "2.6 | 3.245 | 1.88 | 4.28", "3.6 | 3.34 | 0.39 | 4.25", "apart | 3.358 | – | 4.24"]}, "starts_on_the_coarser_mesh_r2SCAN": [{"start": "the rigid cut", "work_J_per_m2": 2.99}, {"start": "the potential's lowest", "work_J_per_m2": 2.96, "ended": "as the one given"}, {"start": "a shake of the best", "work_J_per_m2": 2.96}, {"start": "the potential's lowest", "cells": 2, "work_J_per_m2": 2.87}, {"start": "the potential's lowest", "cells": 2, "cut": "another, which is stepped", "work_J_per_m2": 2.87, "ended": "as the one given"}, {"start": "a shake of the best", "cells": 2, "cut": "another, which is stepped", "work_J_per_m2": 2.86}], "relaxed_slab_r2SCAN": {"slab_gap_eV": 4.67, "ionisation_energy_of_the_highest_filled_level_which_may_be_a_surface_state_eV": 7.73, "outermost_atoms_of_either_face": [{"element": "O", "depth_ang": 0.0, "moved_outwards_ang": 0.01, "moved_sideways_ang": 0.56, "neighbours_ang": "1 Hf at 1.977, 1 Hf at 2.042", "bader_charge_e": -1.27}, {"element": "Hf", "depth_ang": 0.92, "moved_outwards_ang": 0.12, "moved_sideways_ang": 0.6, "neighbours_ang": "1 O at 1.977, 2 O at 2.012, 1 O at 2.042, 1 O at 2.247", "bader_charge_e": 2.59}, {"element": "O", "depth_ang": 1.83, "moved_outwards_ang": 0.24, "moved_sideways_ang": 0.42, "neighbours_ang": "2 Hf at 2.012, 1 Hf at 2.249", "bader_charge_e": -1.32}], "structure": {"cell_ang": [[3.572, 0.0, 0.0], [0.0, 3.572, 0.0], [0.0, 0.0, 27.5]], "atoms_ang": ["O -2.347 0.008 6.242", "Hf -0.598 0.008 7.163", "O -0.416 -1.778 8.072", "O -2.017 0.008 8.906", "Hf -1.780 -1.779 9.860", "O -0.015 -1.769 10.844", "O -1.787 0.016 11.457", "Hf -0.001 0.001 12.461", "O -0.001 -1.785 13.491", "O -1.787 0.001 14.022", "Hf -1.787 -1.785 15.051", "O 0.000 -1.801 16.055", "O -1.772 -0.015 16.669", "Hf -0.007 -0.006 17.652", "O 0.229 -1.793 18.607", "O -1.372 -0.007 19.441", "Hf -1.190 -1.793 20.349", "O 0.560 -1.792 21.271"]}}, "slab_in_the_wider_cell_r2SCAN": {"cell": "3.57 × 7.14 Å", "sort": "a reconstruction of the same cut, though it was reached from a stepped one", "slab_gap_eV": 4.67, "ionisation_energy_of_the_highest_filled_level_which_may_be_a_surface_state_eV": 7.68, "outermost_atoms_of_either_face": [{"element": "O", "depth_ang": 0.0, "neighbours_ang": "1 Hf at 1.978, 1 Hf at 2.035", "bader_charge_e": -1.28}, {"element": "O", "depth_ang": 0.01, "neighbours_ang": "1 Hf at 1.979, 1 Hf at 2.048", "bader_charge_e": -1.28}, {"element": "Hf", "depth_ang": 0.91, "neighbours_ang": "1 O at 1.978, 3 O at 2.034, 1 O at 2.167", "bader_charge_e": 2.6}, {"element": "Hf", "depth_ang": 0.94, "neighbours_ang": "1 O at 1.979, 2 O at 2.029, 1 O at 2.048, 1 O at 2.207", "bader_charge_e": 2.6}, {"element": "O", "depth_ang": 1.83, "neighbours_ang": "2 Hf at 2.032, 1 Hf at 2.253", "bader_charge_e": -1.33}], "structure": {"cell_ang": [[3.572, 0.0, 0.0], [0.0, 7.144, 0.0], [0.0, 0.0, 28.6]], "atoms_ang": ["Hf -1.787 -1.767 10.400", "Hf -1.787 1.825 10.400", "O -1.833 -3.541 6.805", "O -0.021 1.811 11.389", "O -2.482 0.031 6.790", "O -1.782 3.597 11.982", "Hf -0.729 0.030 7.704", "Hf -0.008 3.602 7.734", "O -0.409 -1.760 8.617", "O -0.409 1.819 8.617", "O -1.992 0.029 9.464", "O -2.218 3.601 9.471", "Hf -1.787 -1.786 15.583", "Hf -1.787 1.787 15.583", "O -0.021 -1.753 11.389", "O 0.003 1.763 16.583", "O -1.791 0.024 11.992", "O -1.767 3.540 17.185", "Hf -0.001 0.000 12.992", "Hf -0.001 3.573 12.992", "O -0.001 -1.786 14.022", "O -0.001 1.787 14.022", "O -1.787 0.000 14.553", "O -1.787 3.573 14.553", "Hf -1.780 -1.815 20.841", "Hf -1.060 1.757 20.871", "O -0.007 -1.810 16.593", "O 0.694 1.756 21.785", "O -1.767 -0.024 17.186", "O 0.045 5.328 21.770", "Hf -0.002 -0.038 18.175", "Hf -0.002 3.554 18.174", "O 0.430 -1.814 19.104", "O 0.204 1.758 19.111", "O -1.379 -0.032 19.958", "O -1.380 3.547 19.958"]}}, "run_times": ["r²SCAN relaxation of the crystal, in VASP (6 atoms): 174 s on 16 vCPUs (AMD EPYC).", "a search of cuts and their faces on the learned potential PET-MAD (18 atoms): 137 s on 16 vCPUs (AMD EPYC).", "r²SCAN relaxation of a slab, in VASP, 2 runs (18 atoms): 460 to 753 s each on 16 vCPUs (AMD EPYC).", "r²SCAN relaxation of a slab, from a shake, in VASP (18 atoms): 1,197 s on 16 vCPUs (AMD EPYC).", "r²SCAN single point of the closed cell, in VASP, 2 runs (18 atoms): 53 to 133 s each on 16 vCPUs (AMD EPYC, Intel Xeon).", "r²SCAN single point of a slab, in VASP, 3 runs (18 atoms): 349 to 533 s each on 16 vCPUs (AMD EPYC, Intel Xeon).", "r²SCAN single point of a partly opened cut, in VASP, 10 runs (18 atoms): 77 to 168 s each on 16 vCPUs (AMD EPYC, Intel Xeon).", "PBEsol relaxation of the crystal, in VASP (6 atoms): 78 s on 16 vCPUs (AMD EPYC).", "PBEsol single point of the closed cell, in VASP (18 atoms): 65 s on 16 vCPUs (AMD EPYC).", "PBEsol single point of a slab, in VASP, 2 runs (18 atoms): 110 to 207 s each on 16 vCPUs (AMD EPYC, Intel Xeon).", "PBEsol single point of a partly opened cut, in VASP (18 atoms): 68 s on 16 vCPUs (AMD EPYC).", "r²SCAN+rVV10 single point of the closed cell, in VASP (18 atoms): 125 s on 16 vCPUs (AMD EPYC).", "r²SCAN+rVV10 single point of a slab, in VASP, 2 runs (18 atoms): 224 to 349 s each on 16 vCPUs (AMD EPYC).", "r²SCAN+rVV10 single point of a partly opened cut, in VASP (18 atoms): 190 s on 16 vCPUs (AMD EPYC).", "HSE06 single point of the closed cell, in VASP (18 atoms): 850 s on 32 vCPUs (AMD EPYC).", "HSE06 single point of a slab, in VASP, 3 runs (18 to 36 atoms): 2,043 to 17,991 s each on 32 vCPUs (AMD EPYC, Intel Xeon).", "a search of faces in a wider cell on the learned potential PET-MAD, 8 runs (36 to 72 atoms): 769 to 12,561 s each on 16 vCPUs (AMD EPYC, Intel Xeon).", "r²SCAN relaxation of a slab, in VASP, 3 runs (36 atoms): 767 to 1,881 s each on 32 vCPUs (AMD EPYC).", "r²SCAN relaxation of a slab, from a shake, in VASP (36 atoms): 1,515 s on 32 vCPUs (Intel Xeon).", "r²SCAN single point of a slab, in VASP, 4 runs (36 atoms): 171 to 418 s each on 32 vCPUs (AMD EPYC, Intel Xeon).", "PBEsol single point of a slab, in VASP, 2 runs (36 atoms): 322 to 325 s each on 32 vCPUs (AMD EPYC).", "r²SCAN+rVV10 single point of a slab, in VASP, 2 runs (36 atoms): 428 to 451 s each on 32 vCPUs (AMD EPYC).", "r²SCAN phonons and stiffness of the unstrained crystal, in VASP (24 atoms): 403 s on 32 vCPUs (AMD EPYC)."]}